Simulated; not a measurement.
{"formula": "Zr8CuAg3", "space_group": "P4/mmm", "property": "Bader charges", "method": {"name": "r²SCAN, with Bader's analysis of the density", "program": "our DFT code", "known_error": "In our tests on over 100 crystals, our DFT code's and VASP's mean charges of an element differed by 0.01 e in the median, and by about 0.3 e at most, in perchlorates, where our DFT code's match a calculation with all the electrons."}, "notes": ["A Bader charge is not an oxidation state: in a salt it's usually smaller, and in an alloy it also counts how the atoms share the space.", "Our own script averages the atoms' charges, and gives any maximum of the density on a bond between two like atoms of a non-metal or metalloid to those atoms.", "Electrons between the atoms, as in an electride, count as an atom's unless the density has a maximum there."], "caution": "Some of these results are doubtful; see the notes after them.", "structure": {"cell": {"a": 3.246, "c": 23.675}, "sites": [["Zr", "2g", 0, 0, 0.1614], ["Zr", "2g", 0, 0, 0.3277], ["Zr", "2h", 0.5, 0.5, 0.0717], ["Zr", "2h", 0.5, 0.5, 0.4167], ["Cu", "1a", 0, 0, 0], ["Ag", "1b", 0, 0, 0.5], ["Ag", "2h", 0.5, 0.5, 0.2448]], "relaxed_in": "r²SCAN", "starting_structure": "a guess, made by putting other elements into another crystal's structure, and relaxing or resizing it with learned potentials"}, "values": {"mean_charges_e": {"Zr": null, "Cu": -1.28, "Ag": -1.18}, "mean_basin_volumes_Å3": {"Zr": 19.0, "Cu": 19.9, "Ag": 24.1}, "electrons_outside_the_atoms_per_formula_unit": null}, "ground_state": {"method": "r²SCAN", "program": "our DFT code", "energy_above_hull_meV_per_atom": 0, "magnetic_order": "none"}, "notes_on_the_results": {"notes": ["The density has maxima away from the nuclei, whose 1.07 electrons per formula unit belong to no atom.", "Some are so faint that a small change of the density could remove them. Zr has +0.74 e with them and about +0.60 without, so its charge is not settled.", "The basins leave out 2% of the cell, where the density is under 0.001 electrons per bohr³ or belongs to no atom."]}, "run_times": {"this_property": ["Our DFT code, r²SCAN single point with Bader charges (12 atoms, 484 k-points): 72 s on 4 vCPUs (AMD EPYC)."]}}